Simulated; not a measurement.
{"material": "P4/nmm Bi₂OS₂(001) on Fd-3m MgAl₂O₄(100)", "family": "junctions of semiconductors and insulators", "design": {"substrate": "MgAl2O4", "film": "Bi2OS2", "fit": 1}, "method": "One abrupt interface between two stoichiometric slabs in vacuum, at 0 K, with the film strained to the substrate. Indices are on the axes of each space group's standard setting. Each crystal was relaxed beforehand in r²SCAN+rVV10 in VASP. The learned potential PET-MAD ranked its faces and endings, and with D3 chose the arrangement, and but for magnetic metals and some other magnets set the film's thinning and inner displacements and each slab's far face, which DFT holds as they are. r²SCAN+rVV10 in our DFT code (PAW, 480 eV, dipole correction) relaxed up to 6 Å on each side of the interface, and the same atoms of each slab alone, for up to three pairs of endings. The values are those of the pair with the highest work of separation less the cost of its two cuts, which is the potential's. That pair's bare substrate is then looked up in a table, made once beforehand, of the slabs that this library's calculations relaxed for the same cut of that face. The lowest in the same cell and on the same k-mesh is taken, unless one on another mesh, or in a smaller cell that tiles this one, is clearly lower. Any with more paired anions is passed over. The table's slab is run as it stands, in this cell and on this k-mesh, and here it's 0.81 J/m² lower than the search's own. So the work of separation, the substrate's bare levels and the dipole are that slab's. The bare film is the search's own, and may not be its lowest. The film is then joined to that slab again, as it is wherever under 0.5 J/m² of work is left. On that build the new cell ends 0.17 J/m² below the first, so it's reported, and its positions from the learned potential are that placing's. The single points of both bare slabs are then that build's too, as are the bulk runs that line the slabs up. HSE06's edges are from an earlier build, and keep the places that they have there against the middle of r²SCAN+rVV10's gap. Band edges are those of the unstrained bulk crystals in HSE06, plus any spin–orbit shift, lined up by the atoms' potentials in each slab's middle, and followed to the interface along any field there. The spin–orbit shifts of Bi₂OS₂ are HSE06's own, on that build. They're how far the whole zone's edges move, against the mean potential, when the coupling is turned on.", "check_against_measurements": {"summary": "The valence offsets were compared with published measurements on 103 pairs, whatever face was measured, and the conduction offsets on 40, many of them derived from measured gaps. They were 0.91 and 0.93 eV off (root mean square). Half of the valence offsets were within 0.38 eV, but 19 missed by over 1 eV, and the worst by 3.9 eV. Sorted afterwards, those with a face that is said to be made neutral by a partly filled plane, or with a warning of a field, did no better than predicting no change, and those with a gap of over 6 eV were about 1.2 eV off. The work and the dipole are unchecked. About a fifth of the library was added after this comparison: most of its magnets, ordered alloys and semimetals, every crystal of over 24 atoms, and those with Pr, Nd or a noble gas.", "properties": {"valence offset": {"bar": "missed, with a mean error in a change of 0.92 eV, against a bar of 0.35 and 1.76 for predicting no change", "least_change_taken_as_resolved": "0.95 eV"}, "conduction offset": {"bar": "missed, with a mean error in a change of 0.70 eV, against a bar of 0.35 and 1.42 for predicting no change", "least_change_taken_as_resolved": "0.95 eV"}}}, "known_limit": "Our DFT code often warns that a k-mesh, which is shifted off Γ, lacks the crystal's symmetry. For 107 bulk crystals with that warning, the HSE06 gaps were within 0.1 eV of VASP's. Its effect on the slabs is untested.", "warnings": ["Nothing tests how far the two crystals would react in time, or whether this interface could be grown. Other faces, endings or oxygen contents can give very different values."], "caution": "Some of these results are doubtful; see the notes after them.", "substrate": {"formula": "MgAl2O4", "space_group": "Fd-3m", "lattice_lengths_A": [8.062, 8.062, 8.062], "face": "(100)", "cells_in_the_ending": 1, "outer_planes_before_relaxing": "AlO₂, Mg at 1.1 Å, Al₂O₄ at 2.1 Å (the cut goes through a plane of Al₂O₄, and leaves it partly filled, with AlO₂)", "on_the_relaxed_bare_face": "each element's outermost atom lies at a depth of 0.0 Å for O, 1.0 Å for Al and 1.2 Å for Mg", "hse06_gap_eV": 7.27, "r2scan_rvv10_gap_without_spin_orbit_coupling_eV": 6.23, "spin_orbit_coupling_included": false, "bare_ionisation_energy_eV": 8.95, "bare_electron_affinity_eV": 1.68}, "film": {"formula": "Bi2OS2", "space_group": "P4/nmm", "lattice_lengths_A": [3.951, 3.951, 13.92], "face": "(001)", "cells_in_the_ending": 1, "outer_planes_before_relaxing": "S, Bi at 0.4 Å, S at 2.9 Å", "on_the_relaxed_bare_face": "each element's outermost atom lies at a depth of 0.0 Å for S, 0.3 Å for Bi and 5.3 Å for O", "note": "The lattice lengths are the unstrained crystal's, and the bare levels the strained film's.", "hse06_gap_eV": 0.66, "r2scan_rvv10_gap_without_spin_orbit_coupling_eV": 1.16, "spin_orbit_coupling_included": true, "bare_ionisation_energy_eV": 5.43, "bare_electron_affinity_eV": 4.77}, "fit": "2 cells of Bi₂OS₂(001) on 1 of MgAl₂O₄(100), with [110] along [011], in 32.5 Å² and 103 atoms; the film is strained by +2.0% and +2.0% in the plane and −1.4% along its normal", "values": {"valence_offset_eV": null, "conduction_offset_eV": null, "work_of_separation_J_per_m2": null, "shortest_distance_across_A": null, "interface_dipole_eV": null, "alignment": null}, "standard_errors": {}, "definitions": {"valence_offset_eV": "The film's valence edge less the substrate's.", "conduction_offset_eV": "The film's conduction edge less the substrate's.", "work_of_separation_J_per_m2": "The energy to part the interface into two relaxed slabs, with the film still strained.", "shortest_distance_across_A": "The shortest distance between an atom of the substrate and one of the film.", "interface_dipole_eV": "How far joining raises the film's levels against the substrate's, from where a common vacuum level puts them."}, "search": ["MgAl₂O₄ ends, before relaxing and in one cell of its face, in AlO₂, Mg at 1.1 Å, Al₂O₄ at 2.1 Å (the cut goes through a plane of Al₂O₄, and leaves it partly filled, with AlO₂)", "Bi₂OS₂ ends, before relaxing and in one cell of its face, in S, Bi at 0.4 Å, S at 2.9 Å"], "other_endings": [], "bonding": null, "structure": {"cell_A": [[5.7, 0.0, 0.0], [0.0, 5.7, 0.0], [0.0, 0.0, 60.48]], "symbols": "O Al O Mg O O Al Al O O Mg O O Al Al O O Mg O O Al Al O O Mg O O Al Al O O Mg O O Al Al O O Mg O O Al Al O O Mg O O Al Al O O Mg O O Al Al O O Mg O Al O S Bi S Bi O O Bi S Bi S S Bi S Bi O O Bi S Bi S S Bi S Bi O O Bi S Bi S S Bi S Bi O O Bi S Bi S", "substrate_atoms": 63, "positions_from_the_learned_potential_A": [[1.28, 3.2, 7.57], [5.66, 3.94, 8.2], [4.09, 4.57, 8.11], [2.75, 3.1, 8.74], [5.61, 1.12, 9.81], [0.09, 4.37, 9.94], [4.18, 5.61, 9.85], [1.35, 0.05, 10.17], [2.71, 4.44, 10.19], [2.79, 1.27, 9.92], [0.01, 2.7, 10.98], [1.56, 0.08, 11.98], [4.09, 0.01, 11.86], [2.87, 1.45, 12.0], [2.83, 4.28, 12.02], [4.12, 2.85, 12.1], [1.57, 2.84, 12.13], [5.64, 5.7, 13.03], [2.85, 4.12, 13.92], [2.85, 1.58, 13.92], [1.43, 2.85, 14.02], [4.28, 2.85, 14.02], [0.0, 1.58, 14.13], [0.0, 4.12, 14.13], [2.85, 0.0, 15.03], [4.43, 2.85, 15.93], [1.27, 2.85, 15.93], [0.0, 4.28, 16.04], [0.0, 1.43, 16.04], [1.27, 0.0, 16.15], [4.43, 0.0, 16.15], [2.85, 2.85, 17.05], [0.0, 1.27, 17.95], [0.0, 4.43, 17.95], [4.28, 0.0, 18.06], [1.43, 0.0, 18.06], [2.85, 4.43, 18.16], [2.85, 1.27, 18.16], [0.0, 2.85, 19.06], [1.58, 0.0, 19.96], [4.12, 0.0, 19.96], [2.85, 1.43, 20.07], [2.85, 4.28, 20.07], [4.12, 2.85, 20.18], [1.58, 2.85, 20.18], [0.0, 0.04, 21.06], [2.85, 4.09, 22.0], [2.85, 1.58, 22.0], [1.39, 2.8, 22.1], [4.31, 2.8, 22.1], [0.0, 1.63, 22.08], [0.0, 4.18, 22.22], [2.85, 5.69, 23.02], [4.38, 2.93, 24.07], [1.32, 2.93, 24.07], [0.0, 4.32, 24.02], [4.34, 1.47, 25.23], [1.44, 5.49, 24.46], [4.26, 5.49, 24.46], [2.85, 3.84, 24.99], [0.0, 1.56, 26.21], [1.36, 1.47, 25.23], [2.85, 1.97, 25.93], [3.66, 3.1, 52.91], [3.87, 0.26, 52.64], [3.79, 0.26, 50.17], [3.77, 3.12, 48.87], [2.36, 1.69, 47.64], [5.21, 1.69, 47.64], [3.78, 0.26, 46.41], [3.78, 3.11, 45.09], [3.79, 3.12, 42.59], [3.77, 0.26, 42.28], [3.77, 3.1, 39.27], [3.79, 0.27, 38.96], [3.79, 0.26, 36.46], [3.77, 3.12, 35.14], [2.36, 1.69, 33.91], [5.21, 1.69, 33.91], [3.78, 0.26, 32.69], [3.78, 3.11, 31.38], [3.72, 3.17, 28.9], [3.9, 0.17, 28.6], [0.81, 0.25, 52.91], [1.02, 3.11, 52.64], [0.94, 3.11, 50.17], [0.92, 0.27, 48.87], [5.21, 4.54, 47.64], [2.36, 4.54, 47.64], [0.93, 3.11, 46.41], [0.93, 0.26, 45.09], [0.94, 0.27, 42.59], [0.92, 3.11, 42.28], [0.92, 0.25, 39.27], [0.94, 3.12, 38.96], [0.94, 3.11, 36.46], [0.92, 0.27, 35.14], [5.21, 4.54, 33.91], [2.36, 4.54, 33.91], [0.93, 3.11, 32.69], [0.93, 0.26, 31.38], [0.87, 0.21, 28.9], [1.06, 3.21, 28.6]], "relaxed_positions_A": [[1.28, 3.2, 7.57], [5.66, 3.94, 8.2], [4.09, 4.57, 8.11], [2.75, 3.1, 8.74], [5.61, 1.12, 9.81], [0.09, 4.37, 9.94], [4.18, 5.61, 9.85], [1.35, 0.05, 10.17], [2.71, 4.44, 10.19], [2.79, 1.27, 9.92], [0.01, 2.7, 10.98], [1.56, 0.08, 11.98], [4.09, 0.01, 11.86], [2.87, 1.45, 12.0], [2.83, 4.28, 12.02], [4.12, 2.85, 12.1], [1.57, 2.84, 12.13], [5.64, 5.7, 13.03], [2.85, 4.12, 13.92], [2.85, 1.58, 13.92], [1.43, 2.85, 14.02], [4.28, 2.85, 14.02], [0.0, 1.58, 14.13], [0.0, 4.12, 14.13], [2.85, 0.0, 15.03], [4.43, 2.85, 15.93], [1.27, 2.85, 15.93], [0.0, 4.28, 16.04], [0.0, 1.43, 16.04], [1.27, 0.0, 16.15], [4.43, 0.0, 16.15], [2.85, 2.85, 17.05], [0.0, 1.27, 17.95], [0.0, 4.43, 17.95], [4.28, 0.0, 18.06], [1.43, 0.0, 18.06], [2.85, 4.43, 18.16], [2.85, 1.27, 18.16], [0.0, 2.85, 19.06], [1.58, 0.0, 19.96], [4.12, 0.0, 19.96], [2.85, 1.43, 20.07], [2.85, 4.28, 20.07], [4.12, 2.85, 20.18], [1.58, 2.85, 20.18], [-0.0, 0.05, 21.07], [2.85, 4.09, 21.99], [2.85, 1.58, 22.01], [1.39, 2.81, 22.1], [4.31, 2.8, 22.11], [0.0, 1.64, 22.1], [-0.0, 4.18, 22.23], [2.85, 5.68, 23.01], [4.38, 2.94, 24.1], [1.33, 2.95, 24.08], [0.0, 4.34, 24.02], [4.34, 1.45, 25.22], [1.44, 5.51, 24.45], [4.26, 5.5, 24.44], [2.85, 3.88, 25.08], [0.01, 1.5, 26.19], [1.37, 1.49, 25.19], [2.85, 1.96, 25.94], [3.59, 3.13, 52.84], [3.8, 0.29, 52.57], [3.72, 0.29, 50.1], [3.7, 3.15, 48.8], [2.29, 1.72, 47.57], [5.14, 1.71, 47.57], [3.71, 0.29, 46.34], [3.71, 3.14, 45.02], [3.72, 3.15, 42.52], [3.7, 0.29, 42.21], [3.7, 3.13, 39.2], [3.72, 0.29, 38.89], [3.72, 0.29, 36.39], [3.7, 3.15, 35.07], [2.29, 1.72, 33.84], [5.14, 1.71, 33.84], [3.71, 0.29, 32.61], [3.71, 3.13, 31.31], [3.71, 3.11, 28.83], [3.9, -0.01, 28.38], [0.74, 0.28, 52.84], [0.95, 3.14, 52.57], [0.87, 3.14, 50.1], [0.85, 0.3, 48.8], [5.14, 4.57, 47.57], [2.29, 4.56, 47.57], [0.86, 3.14, 46.34], [0.86, 0.29, 45.02], [0.87, 0.3, 42.52], [0.85, 3.14, 42.21], [0.85, 0.28, 39.2], [0.87, 3.14, 38.89], [0.87, 3.14, 36.39], [0.85, 0.3, 35.07], [5.14, 4.57, 33.84], [2.29, 4.56, 33.84], [0.86, 3.14, 32.61], [0.85, 0.31, 31.27], [0.82, 0.31, 28.76], [1.12, 3.43, 28.36]], "largest_force_eV_per_A": 0.034}, "notes_on_the_results": {"warnings": ["MgAl₂O₄'s bare levels, and so the dipole, are those of its partly filled plane, and may be far from a real surface's. So may the line-up, where the crystals hardly bond.", "The joined cell has rearranged, moving an atom of O in MgAl₂O₄ by 2.8 Å, and another search could end elsewhere.", "Alone, the slab of MgAl₂O₄ has rearranged, moving an atom of O by 2.8 Å, much as in the joined cell. Its bare levels are that slab's, and the work is measured against it.", "The comparison with measurements had each search's own bare slabs and joined cell, so it doesn't test a work that is found this way.", "The comparison with measurements had no search of the whole zone, and took every spin–orbit shift from r²SCAN, so it doesn't test how the edges of Bi₂OS₂ are found here."], "why_null": "Values of valence_offset_eV, conduction_offset_eV, work_of_separation_J_per_m2, shortest_distance_across_A, interface_dipole_eV, alignment and bonding that aren't known to be sound are left out."}, "run_times": ["structure search with the learned potential PET-MAD and D3 (103 atoms): 331 s on 16 vCPUs (Intel Xeon).", "r²SCAN+rVV10 potentials and edges of a bulk crystal in our DFT code, 2 runs (10 to 14 atoms): 4 to 5 s each on 16 vCPUs (AMD EPYC).", "HSE06 band edges of a bulk crystal in our DFT code, 2 runs (10 to 14 atoms): 9 to 11 s each on 16 vCPUs (AMD EPYC, Intel Xeon).", "r²SCAN+rVV10 relaxation of a slab in our DFT code, 3 runs (40 to 103 atoms): 36 to 203 s each on 16 vCPUs (AMD EPYC).", "r²SCAN+rVV10 single point of a slab in our DFT code, 3 runs (40 to 103 atoms): 22 to 85 s each on 16 vCPUs (AMD EPYC).", "r²SCAN+rVV10 single point of the table's slab in our DFT code (63 atoms): 21 s on 16 vCPUs (AMD EPYC).", "r²SCAN+rVV10 single point of a slab in our DFT code, 2 runs (103 atoms): 137 to 175 s each on 16 vCPUs (Intel Xeon).", "r²SCAN+rVV10 single point of a slab in our DFT code, 2 runs (40 to 63 atoms): 34 to 55 s each on 8 vCPUs (AMD EPYC, Intel Xeon).", "potentials and band edges of a bulk crystal in our DFT code, in r²SCAN+rVV10, 2 runs (10 to 14 atoms): 6 to 9 s each on 16 vCPUs (AMD EPYC).", "search of a film's placings with the learned potential PET-MAD and D3 (103 atoms): 83 s on 16 vCPUs (AMD EPYC).", "r²SCAN+rVV10 relaxation of a slab in our DFT code (103 atoms): 205 s on 16 vCPUs (AMD EPYC).", "HSE06 band edges of MgAl₂O₄, at listed points and over the zone, in our DFT code (14 atoms): 17 s on 16 vCPUs (AMD EPYC).", "HSE06 band edges of Bi₂OS₂, at listed points and over the zone, in our DFT code (10 atoms): 23 s on 16 vCPUs (Intel Xeon).", "HSE06 band edges of Bi₂OS₂ over the zone, without and with spin–orbit coupling, each started from r²SCAN, in our DFT code (10 atoms): 63 s on 16 vCPUs (Intel Xeon)."]}